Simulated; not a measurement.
{"series": "Single impacts of Ar on a free sheet of graphene, along the normal, aimed at a point 0.1 Å from the middle of the widest gap between the top atoms", "what_changes": "the impact's energy", "about": "These values are gathered from the members' own records, and the series may have further members that aren't given here. A pair of members is compared in the methods that have both. The methods disagree on it if two put it in opposite orders, each by more than any stated margin, and it's otherwise too close to tell if one is within that margin. Signs are counted likewise. A percentage is null where the mean size is within the margin. Agreement between methods doesn't show that they're right.", "quantities": [{"quantity": "the share of its energy that the projectile takes away, in %", "methods_and_checks": ["Each value is from one trajectory of a neutral atom into a slab at rest, by Born–Oppenheimer dynamics in VASP in the functional that is named. In r²SCAN this method passed our check against measured scattering and trapping of noble gases on graphite, which doesn't test damage or sputtering. The periodic cells are small, which can change what leaves and the damage. Such cells were tested against much larger ones with Ar, on a learned potential. Where either cell lost an atom off its top, both lost as many in about 70%. The counts of broken bonds differed by 28% of their mean. Bonds are judged by distance."], "members": [{"member": "15 eV", "note": "In r²SCAN: The Ar is reflected, and keeps 1.44 eV (9.6% of its energy). Nothing else leaves within 142 fs. No bond is left broken or new.", "r²SCAN": 9.6}, {"member": "25 eV", "note": "In r²SCAN: The Ar is reflected, and keeps 1.69 eV (6.7% of its energy). Nothing else leaves within 147 fs. No bond is left broken or new.", "r²SCAN": 6.7}, {"member": "35 eV", "note": "In r²SCAN: The Ar is reflected, and keeps 1.51 eV (4.3% of its energy). Nothing else leaves within 169 fs. No bond is left broken or new.", "r²SCAN": 4.3}, {"member": "50 eV", "note": "In r²SCAN: The Ar is reflected, and keeps 2.00 eV (4.0% of its energy). Nothing else leaves within 254 fs. No bond is left broken or new.", "r²SCAN": 4.0}]}, {"quantity": "the projectile's greatest depth beneath the host's highest atom, in Å", "methods_and_checks": ["Each value is from one trajectory of a neutral atom into a slab at rest, by Born–Oppenheimer dynamics in VASP in the functional that is named. In r²SCAN this method passed our check against measured scattering and trapping of noble gases on graphite, which doesn't test damage or sputtering."], "members": [{"member": "15 eV", "r²SCAN": -1.19}, {"member": "25 eV", "r²SCAN": -0.86}, {"member": "35 eV", "r²SCAN": -0.54}, {"member": "50 eV", "r²SCAN": 0.19}]}, {"quantity": "the greatest kinetic energy of any of the slab's atoms, in eV", "methods_and_checks": ["Each value is from one trajectory of a neutral atom into a slab at rest, by Born–Oppenheimer dynamics in VASP in the functional that is named. In r²SCAN this method passed our check against measured scattering and trapping of noble gases on graphite, which doesn't test damage or sputtering."], "members": [{"member": "15 eV", "r²SCAN": 1.33}, {"member": "25 eV", "r²SCAN": 2.18}, {"member": "35 eV", "r²SCAN": 2.92}, {"member": "50 eV", "r²SCAN": 4.67}]}, {"quantity": "the potential energy at the step with the greatest force on the projectile, in eV", "methods_and_checks": ["Single points in VASP on structures from one r²SCAN trajectory for each member, counted from the slab at rest and the projectile far away. All the methods share those structures, and what an impact leaves is partly chance, so their agreement doesn't make a jump between members a trend. No such energy has been checked against a measurement."], "members": [{"member": "15 eV", "r²SCAN": 9.72, "r²SCAN+rVV10": 9.57, "PBEsol": 8.96, "RPBE": 10.0}, {"member": "25 eV", "r²SCAN": 14.74, "r²SCAN+rVV10": 14.58, "PBEsol": 13.65, "RPBE": 14.92}, {"member": "35 eV", "r²SCAN": 18.95, "r²SCAN+rVV10": 18.79, "PBEsol": 17.6, "RPBE": 19.04}, {"member": "50 eV", "r²SCAN": 21.26, "r²SCAN+rVV10": 21.1, "PBEsol": 19.74, "RPBE": 21.27}], "agreement": {"margin": 0.2, "all methods": {"on_each_member's_sign": {"agree": 4, "disagree": 0}, "on_each_pair's_order": {"agree": 6, "disagree": 0}}, "r²SCAN+rVV10 against r²SCAN": {"on_each_member's_sign": {"agree": 4, "disagree": 0}, "on_each_pair's_order": {"agree": 6, "disagree": 0}, "mean_difference": -0.158, "mean_absolute_difference_as_percent_of_the_mean_size": 1.0, "mean_absolute_difference_in_changes_between_members_as_percent_of_their_mean_size": 0.1}, "PBEsol against r²SCAN": {"on_each_member's_sign": {"agree": 4, "disagree": 0}, "on_each_pair's_order": {"agree": 6, "disagree": 0}, "mean_difference": -1.18, "mean_absolute_difference_as_percent_of_the_mean_size": 7.3, "mean_absolute_difference_in_changes_between_members_as_percent_of_their_mean_size": 6.5}, "RPBE against r²SCAN": {"on_each_member's_sign": {"agree": 4, "disagree": 0}, "on_each_pair's_order": {"agree": 6, "disagree": 0}, "mean_difference": 0.14, "mean_absolute_difference_as_percent_of_the_mean_size": 0.9, "mean_absolute_difference_in_changes_between_members_as_percent_of_their_mean_size": 2.3}}}]}